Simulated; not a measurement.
{"formula": "Ac3AlVS7", "space_group": "P6_3", "property": "magnetic ground state among collinear orders", "method": {"name": "r²SCAN", "program": "dft", "known_error": "On insulators without a U in our tests, it told rightly whether a magnet has a net moment or is an antiferromagnet in 124 of 135, missed measured ordered moments by 0.4 μB on average, and gave an order to 9 of 22 that really have none."}, "notes": ["The moments are spins alone, and a site's is that within a sphere whose radius is about 0.4 of its atom's shortest bond.", "The values with spin–orbit coupling rest on a further run, with no atom moved and the spins started along c. All the others leave it out."], "caution": "Some of these results are doubtful; see the notes after them.", "structure": {"cell": {"a": 10.619, "c": 6.048}, "sites": [["Al", "2b", "1/3", "2/3", 0], ["Ac", "6c", 0.132, 0.3728, 0.5781], ["V", "2a", 0, 0, 0.3552], ["S", "2b", "1/3", "2/3", 0.3654], ["S", "6c", 0.079, 0.2228, 0.1068], ["S", "6c", 0.1097, 0.5903, 0.8608]], "relaxed_in": "r²SCAN", "starting_structure": "a guess, made by putting other elements into another crystal's structure, and relaxing or resizing it with learned potentials"}, "values": {"magnetic_order": "antiferromagnetic", "kind_of_order_is_decided_in_this_method": true, "net_moment_μB_per_formula_unit": 0.0, "site_moments_μB": {"V": [2.3, -2.3]}, "with_spin_orbit": {"sizes_of_spin_moments_μB": {"V": 2.3}}, "without_it_on_the_same_k_points": {"sizes_of_spin_moments_μB": {"V": 2.3}}, "list_of_orders": [{"order": "spins opposed in all of the V–V pairs at 3.08 Å and 2/3 at 10.55 Å", "energy_meV_per_magnetic_atom": -158}, {"order": "the ground state's order (spins opposed in all of the V–V pairs at 3.08 Å and none at 10.55 Å)", "energy_meV_per_magnetic_atom": -158}, {"order": "spins opposed in half of the V–V pairs at 3.08 Å and 2/3 at 10.55 Å", "energy_meV_per_magnetic_atom": -90}, {"order": "spins opposed in half of the V–V pairs at 3.08 Å and none at 10.55 Å", "energy_meV_per_magnetic_atom": -90}, {"order": "parallel spins", "energy_meV_per_magnetic_atom": 0}]}, "ground_state": {"method": "r²SCAN", "program": "dft", "energy_above_hull_meV_per_atom": 0}, "notes_on_the_results": {"notes": ["By their coarse meshes of k-points, the list's energies can be several meV off.", "Spins are opposed in all of the V–V pairs at 3.02 Å. The spins form alternating (001) layers, 3.0 Å apart.", "This is the lowest state found from seven collinear starts. The list's distances and energies, per V, are from rougher runs with fewer k-points, on the structure relaxed from parallel spins. With the two compared states relaxed and with the full k-points, this state lies 171 meV per V below parallel spins. The list leaves out further states, from 0.0 up.", "Without a U, the gap in r²SCAN of a compound with moments on an open d shell can be several times too narrow."]}}